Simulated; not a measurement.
{"formula": "Li2SrTiO4", "space_group": "P3_121", "property": "band gap", "method": {"name": "HSE06, without phonons or spin–orbit coupling, but for the values that name the coupling", "program": "dft"}, "notes": ["HSE06's band edges were sought on its k-mesh, at points where the ground state's bands lie at or near their edges, and where its own levels pointed to a narrower gap. So a place that symmetry doesn't fix is usually taken from those bands, and is only rough.", "Coordinates of k are in the reciprocal axes of the conventional cell."], "values": {"band_gap_eV": 5.92, "gap_type": "indirect", "valence_top_at": "M", "conduction_bottom_at": "Γ", "least_direct_gap_eV": 6.12, "least_direct_gap_at": "near k = (0, 0, 0.11)", "band_gap_with_spin_orbit_eV": 5.92}, "structure": {"cell": {"a": 5.163, "c": 12.777}, "sites": [["Li", "6c", 0.0694, 0.4165, 0.4209], ["Sr", "3a", 0.4171, 0, "1/3"], ["Ti", "3b", 0.282, 0, "5/6"], ["O", "6c", 0.0462, 0.5108, 0.0527], ["O", "6c", 0.0925, 0.762, 0.4991]], "relaxed_in": "r²SCAN", "starting_structure": "a guess, made by putting other elements into another crystal's structure, and relaxing or resizing it with learned potentials"}, "ground_state": {"method": "r²SCAN", "program": "dft", "energy_above_hull_meV_per_atom": 0, "band_gap_eV": 4.87, "magnetic_order": "none"}, "notes_on_the_results": {"notes": ["Spin–orbit coupling doesn't change the gap in r²SCAN on this structure, and so is taken not to change HSE06's."], "on_the_method": {"known_error": "In our tests on 35 oxides of early transition metals to which it gave over 4 eV, HSE06's gap was always wider than the measured one, mostly an edge of absorption, by 1.0 eV on average."}}, "run_times": {"this_property": ["HSE06 single point with band energies (24 atoms, 36 k-points, bands at 4 k-points): 34 s on 16 vCPUs (AMD EPYC).", "r²SCAN+SOC single point with band energies (24 atoms, 50 k-points, with a search for the band edges over many further k-points): 40 s on 16 vCPUs (AMD EPYC).", "Together these used 20 vCPU-minutes.", "Of these, the runs added for a study of the band edges with spin–orbit coupling (methods run: r²SCAN+SOC) used 11 vCPU-minutes.", "A calculation may also rest on runs that weren't added for it."]}}